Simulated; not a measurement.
{"formula": "Ca3WN4", "space_group": "Pnma", "property": "Bader charges", "method": {"name": "r²SCAN, with Bader's analysis of the density", "program": "our DFT code", "known_error": "In our tests on over 100 crystals, our DFT code's and VASP's mean charges of an element differed by 0.01 e in the median, and by about 0.3 e at most, in perchlorates, where our DFT code's match a calculation with all the electrons."}, "notes": ["Sites are numbered by element in the order of the structure's list, and are given only where an element's atoms differ by 0.05 e or more.", "A Bader charge is not an oxidation state: in a salt it's usually smaller, and in an alloy it also counts how the atoms share the space.", "Our own script averages the atoms' charges, and gives any maximum of the density on a bond between two like atoms of a non-metal or metalloid to those atoms.", "The values leave out spin–orbit coupling.", "The remaining notes are on the crystal's structure and ground state.", "The gap in r²SCAN is typically 20 to 30% too narrow, by our tests."], "caution": "The crystal's structure or ground state is in some doubt; see the notes after the results.", "structure": {"cell": {"a": 5.357, "b": 8.753, "c": 10.567}, "sites": [["Ca", "4c", 0.2332, 0.25, -0.144], ["Ca", "8d", 0.2265, 0.4695, 0.1408], ["W", "4c", 0.1915, 0.25, 0.4445], ["N", "4c", 0.2634, 0.25, 0.6229], ["N", "4c", 0.3526, 0.25, 0.0573], ["N", "8d", 0.2233, 0.5594, 0.8712]], "relaxed_in": "r²SCAN", "starting_structure": "a guess, made by putting other elements into a known structure and scaling its cell"}, "values": {"mean_charges_e": {"Ca": 1.48, "W": 2.34, "N": -1.7}, "charges_of_unlike_sites_e": {"N1": -1.78, "N2": -1.58, "N3": -1.71}, "mean_basin_volumes_Å3": {"Ca": 12.7, "W": 12.8, "N": 18.3}}, "ground_state": {"method": "r²SCAN", "program": "our DFT code", "energy_above_hull_meV_per_atom": 0, "magnetic_order": "none"}, "notes_on_the_results": {"notes": ["The remaining notes are on the crystal's structure and ground state.", "The crystal's relaxation moved far from the starting structure."]}, "run_times": {"this_property": ["Our DFT code, r²SCAN single point with Bader charges (32 atoms, 90 k-points): 19 s on 16 vCPUs (AMD EPYC)."]}}